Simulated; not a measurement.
{"formula": "CsAgCmSe3", "space_group": "Cmcm", "property": "plasma frequency and Fermi velocity", "method": {"name": "r²SCAN+rVV10", "program": "The DFT code and BoltzTraP2 26.3.1", "known_error": "In our tests on 28 metals, its plasma frequencies missed the measured ones by 13% in the median and were mostly too high, most of all in the magnets Fe and FeSn, at 1.7 and 2.6 times the measured."}, "notes": ["BoltzTraP2 interpolated the bands from 714 irreducible k-points. The sums over the Fermi surface are at 300 K, without spin–orbit coupling. The plasma frequency is Drude's, unscreened. All electrons are taken to have one mean free path λ, which isn't calculated. Correlations that make electrons heavier are left out.", "In reality an actinide's 5f bands are much changed by spin–orbit coupling and by correlation, which are left out, so these figures are only a rough guide wherever those bands reach the Fermi level.", "These are the figures of the magnetic order that is given, and can change much with that order.", "The remaining notes are on the crystal's structure and ground state.", "Nearly all the compounds of Cm from which the hull is built are copies of like elements' compounds, so a missing competing phase is likelier than usual."], "caution": "The crystal's structure or ground state is in some doubt; see the notes after the results.", "structure": {"cell": {"a": 4.232, "b": 15.514, "c": 11.038}, "sites": [["Cs", "4c", 0, 0.2577, 0.25], ["Ag", "4c", 0, 0.547, 0.25], ["Cm", "4a", 0, 0, 0], ["Se", "4c", 0, 0.9452, 0.25], ["Se", "8f", 0, 0.3758, 0.5427]], "relaxed_in": "r²SCAN+rVV10", "starting_structure": "a guess, made by putting other elements into another crystal's structure, with its cell estimated from like compounds, by learned potentials and a fit to DFT's volumes"}, "values": {"plasma_frequency_eV": 1.53, "rms_fermi_velocity_1e5_m_per_s": 2.09, "resistivity_times_mean_free_path_1e-16_ohm_m2": 52.1, "lowest_plasma_frequency_eV": 0.52, "highest_plasma_frequency_eV": 2.06, "resistivity_times_mean_free_path_along_best_axis_1e-16_ohm_m2": 29.5, "resistivity_times_mean_free_path_along_worst_axis_1e-16_ohm_m2": 295, "spin_polarisation_of_current_percent": 98}, "ground_state": {"method": "r²SCAN+rVV10", "program": "dft", "energy_above_hull_meV_per_atom": 58, "magnetic_order": "ferromagnetic", "kind_of_order_is_decided_in_this_method": false}, "notes_on_the_results": {"notes": ["The plasma frequency is 2.06 eV along a, 1.58 along c and 0.52 along b, with a root mean square of 1.53.", "The resistivity times λ is 29.5 × 10⁻¹⁶ Ω m² along a, 49.3 along c and 295 along b, with a harmonic mean of 52.1.", "The mean plasma frequency is 1.52 eV for the majority spin and 0.15 eV for the minority spin, which add in squares. In these sums the two spins have 0.60 and 0.02 states per eV and atom, with root-mean-square velocities of 2.11 and 1.23 × 10⁵ m/s. With one relaxation time, the current's spin polarisation is 98%, in favour of the majority spin.", "The remaining notes are on the crystal's structure and ground state.", "The magnetic order is undecided, since the lowest states are too close to rank with confidence.", "r²SCAN+rVV10 can choose the wrong magnetic order in a metal."]}, "run_times": {"this_property": ["r²SCAN+rVV10 single point with band energies, 8 runs (12 atoms, 288 k-points, spin-polarised): from 2.5 min to 11 min (both of those: bands at 320 k-points) on 16 vCPUs (Intel Xeon), summing to 34 min.", "BoltzTraP2, band interpolation and Boltzmann transport, 4 runs (12 atoms, 13 bands): from 3 s (54 irreducible k-points) to 5 s (714 irreducible k-points) on 4 vCPUs (AMD EPYC), summing to 16 s.", "Together these used 9.0 vCPU-hours."]}}